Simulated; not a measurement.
{"reaction": "MoCp2Cl2 + N2H4 → Mo(NH2NH)CpCl2 + CpH", "what": "Protolysis in the gas: the NH2NH of N2H4 takes the place of Cp on Mo, and that leaves with its H.", "abbreviations": {"CpH": "cyclopentadiene, C5H6", "Cp": "cyclopentadienyl, C5H5"}, "about": "One reaction of two uncharged molecules in the gas. The first is a precursor for atomic layer or chemical vapour deposition, a fragment of one or the product of its earlier exchanges, and the other a co-reactant, etchant, by-product or radical that it may meet. Such reactions run where doses overlap, and are only analogues of those on a surface. The reaction was listed by rule, so the same pair may react faster in another way, and its molecules may never have been made. Each is taken as a monomer, though some, such as BH3 and many of Al's, dimerise. Formulas show which atoms are joined, and no multiple bonds.", "method": {"program": "PySCF 2.15.1, in Gaussian basis sets with density fitting. Elements beyond Kr have scalar-relativistic core potentials, and lighter ones no relativity.", "search": "The learned potential OrbMol-v2 searched each molecule's shapes, conformers and spins. It sought the path from random guesses with the bonds half made, and by drawing the free molecules together, and followed each saddle down on both sides. Isomers of one complex are taken to interconvert freely.", "structures": "The lowest few forms of each molecule and the lowest path's saddles were relaxed in ωB97X-D3(BJ), in def2-TZVP with def2-SVP on C and H. So were that path's intermediates, and the reactants' complex and the deepest one where the potential binds them by over 34 kJ/mol, in one whole spin. That functional also gave the harmonic vibrations (by finite differences), the dipoles, the Mayer bond orders and the Hirshfeld charges, whose free atoms are spherical, spin-restricted Hartree–Fock ones.", "energies": "Single points on those structures in def2-TZVPD, with no counterpoise correction. ωB97M-V is the main method, and each molecule has the spin that is lowest in it. Open shells are unrestricted, and so is a singlet saddle, pair's complex or molecule with a partly filled d shell, where ωB97X-D3(BJ) finds that lower. Those states were tested for stability only in that functional, from which the others start. The d⁰ molecules of Cr, Ru and Os were tested too, unless a doubt says otherwise, but are taken as open shells only where all four functionals prefer that by 8 kJ/mol or more, since exact exchange favours it. Other singlet molecules are restricted and untested. r²SCAN has no exact exchange, and usually puts barriers too low. Spin–orbit coupling is left out, but for the levels of free O, OH and halogen atoms, which are from separate first-order PBE0 runs in our DFT code.", "thermal_terms": "Ideal gases at 1 bar, of rigid rotors with unscaled harmonic vibrations, each in one conformer. The entropy of modes under about 100 cm⁻¹ is damped by Grimme's formula. All the methods share these terms.", "rates": "Transition-state theory from the free reactants over each saddle, with Eckart's tunnelling. That is in series with their meeting, as hard spheres 5 Å across, and with the products' parting, by detailed balance with such a meeting (or for a single product, with its falling apart at kT/h). They're forward rates, in the limit of high pressure, with any complex in a steady state. An error of 10 kJ/mol changes one eightfold at 300 °C. The shared entropies' error can be tenfold too, and isn't in the spread."}, "known_errors": ["Against measurements on small molecules, ωB97M-V missed three of our five marks. Its reaction enthalpies are off by 7 kJ/mol on average (8%) in 27 cases with no transition metal, which passed, and by 20 (24%) in 14 with one, which missed. Its 16 rates of abstraction are off threefold on average, which passed. Its 12 other rates are off twentyfold, and their changes between like cases by 106%, which missed. The worst are its only two of transition metals: Ti(NMe2)4 with NH3 is ten million times too slow, for no known reason, and Fe(CO)4 with H2, which changes spin, 20,000 times too fast. Its 20 activation energies are off by 7 kJ/mol (42%), which missed. In that order CCSD(T), which lacks that Ti case, is off by 6%, 16%, elevenfold, eightfold and 21%. Four more cases have no calculated rate. Nearly all the rates are of silanes and germanes, and none is of Mo, W, Ru, Rh or Ir, nor of an exchange between centres, a silylation, an addition to an oxo or a transfer of O.", "In 47 random cases with a rate, most of them small, a separate search from other random starts gave one over ten times higher in 1 (2%), by 300,000 times, and over ten times lower in 2.", "DFT refines only the potential's lowest saddle for a stage, unless that fails. "], "molecules": {"MoCp2Cl2": {"spin": "singlet", "reacting_bonds": ["Mo–C 2.22 Å, order 0.61; summed over that group's 5 donor atoms, 2.61"], "charges_e": ["Mo +0.50"], "dipole_D": 7.45, "symmetry_number": 1}, "N2H4": {"spin": "singlet", "reacting_bonds": ["H–N 1.02 Å, order 0.99"], "dipole_D": 2.04, "symmetry_number": 2}, "Mo(NH2NH)CpCl2": {"spin": "triplet", "other_spins_over_it_kJ_mol": {"singlet": {"ωB97M-V": 22.4, "PW6B95-D3(BJ)": 16.1, "PBE0-D3(BJ)": 24.5, "r²SCAN-D4": 23.0}}, "reacting_bonds": ["Mo–N 2.04 Å, order 0.94; summed over that group's 2 donor atoms, 1.53"], "charges_e": ["Mo +0.54"], "dipole_D": 4.97, "symmetry_number": 1}, "CpH": {"spin": "singlet", "reacting_bonds": ["H–C 1.11 Å, order 0.92"], "dipole_D": 0.49, "symmetry_number": 2}}, "reaction_enthalpy_at_298_K_kJ_mol": {"ωB97M-V": 26.3, "PW6B95-D3(BJ)": 40.4, "PBE0-D3(BJ)": 20.7, "r²SCAN-D4": 2.1, "range": "38.3 kJ/mol, 171% of their mean size", "signs": "agree"}, "of_which_zero_point_kJ_mol": -6.9, "ωB97M-V_reaction_free_energy_at_1_bar_kJ_mol": {"100 °C": 16.0, "200 °C": 13.1, "300 °C": 10.3, "400 °C": 7.4}, "paths": [{"whole_spin": "singlet", "tries": 224, "path": "The lowest found. A lower one may exist.", "stages": [{"saddle_between": "the reactants' complex and the products' complex, by descents on the potential, whose saddle is like this one", "imaginary_mode_cm-1": "1464i", "enthalpy_over_the_free_reactants_at_298_K_kJ_mol": {"ωB97M-V": 87.3, "PW6B95-D3(BJ)": 85.8, "PBE0-D3(BJ)": 67.5, "r²SCAN-D4": 47.5, "range": "39.8 kJ/mol, 55% of their mean size", "signs": "agree"}, "of_which_zero_point_kJ_mol": -7.0, "entropy_at_298_K_J_mol_K": -197.8, "parting": ["Mo–C 2.61 Å, order 0.44; summed over that group's 5 donor atoms, 0.81", "H–N 1.37 Å, order 0.32"], "forming": ["Mo–N 2.09 Å, order 0.74; summed over that group's 2 donor atoms, 1.41", "H–C 1.37 Å, order 0.54"], "charge_on_the_first_reactants_atoms_e": -0.21, "structure_Å": "Mo 0.00 0.00 0.00; C 1.51 -1.25 1.00; H 2.40 -1.55 0.46; C 0.28 -1.99 1.06; H 0.05 -2.91 0.53; C -0.61 -1.29 1.91; H -1.65 -1.55 2.09; C 0.02 -0.11 2.34; H -0.44 0.66 2.96; C 1.35 -0.08 1.79; H 2.10 0.68 1.98; C -0.42 3.78 -0.80; H -0.40 4.46 -1.66; C 0.74 3.47 0.06; H 1.55 4.18 0.24; C 0.21 2.63 1.10; H 0.74 2.39 2.02; C -1.10 2.24 0.77; H -1.81 1.72 1.41; C -1.49 3.02 -0.39; H -2.47 2.96 -0.88; Cl 0.47 -1.65 -1.80; Cl -2.32 -0.37 -0.53; N 0.18 1.09 -1.78; H -0.26 2.00 -1.87; H 0.18 0.47 -2.59; N 1.40 1.13 -1.06; H 2.13 0.65 -1.58; H 1.35 2.41 -0.57"}], "lowest_complexes_found": [{"what": "the reactants' complex", "enthalpy_over_the_free_reactants_at_298_K_kJ_mol": {"ωB97M-V": -36.5, "PW6B95-D3(BJ)": -34.1, "PBE0-D3(BJ)": -36.3, "r²SCAN-D4": -33.7, "range": "2.8 kJ/mol, 8% of their mean size", "signs": "agree"}, "entropy_at_298_K_J_mol_K": -157.0, "parting": ["Mo–C 2.25 Å, order 0.54; summed over that group's 5 donor atoms, 2.58", "H–N 1.02 Å, order 0.96"], "forming": ["Mo–N 4.11 Å, order 0.00", "H–C 3.00 Å, order 0.00"], "charge_on_the_first_reactants_atoms_e": -0.01}]}, {"whole_spin": "triplet", "tries": 282, "path": "The lowest that one search found. A lower one may exist.", "another_search": "Those tries were in two searches, and the other's path is 2.2 powers of ten slower at 300 °C in ωB97M-V.", "stages": [{"saddle_between": "the reactants' complex and an intermediate that of the reacting bonds has only the old H–N and the new Mo–N, by descents on the potential, whose saddle is like this one", "imaginary_mode_cm-1": "148i", "enthalpy_over_the_free_reactants_at_298_K_kJ_mol": {"ωB97M-V": 92.4, "PW6B95-D3(BJ)": 91.8, "PBE0-D3(BJ)": 72.9, "r²SCAN-D4": 52.6, "range": "39.8 kJ/mol, 51% of their mean size", "signs": "agree"}, "of_which_zero_point_kJ_mol": -1.7, "entropy_at_298_K_J_mol_K": -171.0, "parting": ["Mo–C 2.71 Å, order 0.38; summed over that group's 5 donor atoms, 0.60", "H–N 1.04 Å, order 0.83"], "forming": ["Mo–N 2.13 Å, order 0.54; summed over that group's 2 donor atoms, 1.10", "H–C 1.99 Å, order 0.15"], "charge_on_the_first_reactants_atoms_e": -0.36, "spin_on_them": 1.96, "structure_Å": "Mo 0.00 0.00 0.00; C 1.80 -1.48 0.73; H 2.79 -1.05 0.86; C 1.36 -2.26 -0.37; H 1.94 -2.49 -1.26; C -0.01 -2.52 -0.18; H -0.67 -3.04 -0.87; C -0.40 -1.99 1.10; H -1.38 -2.08 1.56; C 0.75 -1.38 1.68; H 0.78 -0.88 2.64; C 1.23 -0.02 -2.42; H 2.13 -0.31 -1.88; C 1.09 1.27 -3.03; H 1.68 2.16 -2.76; C 0.05 1.21 -3.96; H -0.30 2.03 -4.59; C -0.44 -0.14 -3.99; H -1.21 -0.52 -4.67; C 0.31 -0.89 -3.09; H 0.23 -1.97 -2.94; Cl -1.56 0.85 1.59; Cl 1.53 1.67 0.52; N -1.16 1.29 -1.24; H -0.83 1.52 -2.20; H -1.70 2.00 -0.76; N -1.77 0.01 -1.19; H -1.73 -0.40 -2.13; H -2.68 0.02 -0.74"}, {"saddle_between": "an intermediate that of the reacting bonds has only the old H–N and the new Mo–N and the products' complex, by descents on the potential, whose saddle is like this one", "imaginary_mode_cm-1": "1362i", "enthalpy_over_the_free_reactants_at_298_K_kJ_mol": {"ωB97M-V": 83.3, "PW6B95-D3(BJ)": 92.3, "PBE0-D3(BJ)": 54.3, "r²SCAN-D4": 32.2, "range": "60.1 kJ/mol, 92% of their mean size", "signs": "agree"}, "of_which_zero_point_kJ_mol": -15.6, "entropy_at_298_K_J_mol_K": -149.4, "parting": ["Mo–C 4.11 Å, order 0.00", "H–N 1.26 Å, order 0.40"], "forming": ["Mo–N 2.07 Å, order 0.71; summed over that group's 2 donor atoms, 1.31", "H–C 1.48 Å, order 0.53"], "charge_on_the_first_reactants_atoms_e": -0.31, "spin_on_them": 1.95, "structure_Å": "Mo 0.00 0.00 0.00; C -3.77 3.05 -1.06; H -3.62 3.85 -1.78; C -3.08 2.94 0.21; H -2.65 3.79 0.75; C -3.62 1.76 0.86; H -3.38 1.42 1.87; C -4.50 1.14 -0.02; H -5.04 0.21 0.16; C -4.58 1.94 -1.22; H -5.19 1.70 -2.09; C 1.16 1.36 1.43; H 1.71 2.21 1.03; C 1.68 0.04 1.61; H 2.68 -0.30 1.34; C 0.63 -0.76 2.14; H 0.69 -1.83 2.33; C -0.53 0.04 2.30; H -1.50 -0.29 2.66; C -0.20 1.36 1.87; H -0.88 2.21 1.85; Cl 1.44 0.19 -1.84; Cl -0.26 -2.30 -0.36; N -1.03 1.55 -0.92; H -0.58 1.94 -1.74; H -1.90 2.28 -0.37; N -1.68 0.34 -1.24; H -2.64 0.34 -0.88; H -1.61 0.05 -2.21"}]}], "rates": {"whole_spin": "triplet", "°C": [100, 200, 300, 400], "log10_rate_constant_cm3_per_molecule_and_s": {"ωB97M-V": [-28.3, -25.4, -23.4, -22.1], "PW6B95-D3(BJ)": [-28.2, -25.3, -23.4, -22.0], "PBE0-D3(BJ)": [-25.6, -23.2, -21.7, -20.5], "r²SCAN-D4": [-22.7, -21.0, -19.8, -19.0], "range": [5.6, 4.4, 3.6, 3.1]}, "ωB97M-V_log10_chance_per_collision": [-18.9, -16.0, -14.1, -12.8], "ωB97M-V_limited_at_300_°C_by": "a saddle"}, "doubts": ["Some of these results are doubtful; see the notes after them."], "notes_on_the_results": {"doubts": ["The rate is the triplet path's, which the reactants in their lowest spins can reach only by a change of spin. That crossing wasn't calculated, and can make it far slower.", "Only one of the two searches found the lowest saddle, and it found no other near it. So this pair's saddles are easily missed, and a far lower one may exist."]}, "run_times": ["search over shapes, conformers and spins, with the learned potential OrbMol-v2, 4 runs (6 to 23 atoms): 16 to 329 s each on 4 vCPUs (AMD EPYC).", "ωB97X-D3(BJ) relaxations and vibrations, and single points in four functionals, in PySCF (23 atoms): 3,498 s on 16 vCPUs (Intel Xeon).", "ωB97X-D3(BJ) relaxations and vibrations, and single points in four functionals, in PySCF, 2 runs (6 to 11 atoms): 35 to 154 s each on 4 vCPUs (AMD EPYC).", "ωB97X-D3(BJ) relaxations and vibrations, and single points in four functionals, in PySCF (18 atoms): 6,696 s on 8 vCPUs (AMD EPYC).", "search for a reaction's path, with the learned potential OrbMol-v2, 4 runs (29 atoms): 1,050 to 4,193 s each on 16 vCPUs (AMD EPYC, Intel Xeon).", "ωB97X-D3(BJ) saddle search and vibrations, and single points in four functionals, in PySCF, 4 runs (29 atoms): 8,569 to 9,343 s each on 16 vCPUs (AMD EPYC, Intel Xeon).", "ωB97X-D3(BJ) relaxation of a complex, its vibrations, and single points in four functionals, in PySCF (29 atoms): 4,585 s on 16 vCPUs (AMD EPYC)."]}